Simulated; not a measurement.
{"series": "Thermal ALD from Ni(CH2CHCH2)2 and SiH3CH3", "what_changes": "the film or its face", "about": "These values are gathered from the members' own records, and the series may have further members that aren't given here. A pair of members is compared in the methods that have both. The methods disagree on it if two put it in opposite orders, each by more than any stated margin, and it's otherwise too close to tell if one is within that margin. Signs are counted likewise. A percentage is null where the mean size is within the margin. Agreement between methods doesn't show that they're right.", "quantities": [{"quantity": "the lowest temperature at which the precursor by itself goes on depositing its metal, or a carbide, nitride, oxide or phosphide of it, in K", "methods_and_checks": ["Our own mean-field simulations of thermal ALD on one face of the film, every 25 °C from 50 to 650 °C, with rate constants from plane-wave DFT: rev-vdW-DF2's structures and vibrations, and each functional's single points. Doses are 10 Pa of the precursor for 2 s and 100 Pa of each co-reactant for 10 s. optB88-vdW is close kin to rev-vdW-DF2, and RPBE has no dispersion, which can give a molecule a false barrier to landing. The model has only the film's own surface and buries free carbon only where a quantity says so, so it can miss the decomposition that ends a real window. It assumes that by-products never return, so that an uphill cycle can run, that a dose of Si or B limits itself, and that just one layer of a compound film can react in a cycle, and mixes freely. It also assumes that H and a co-reactant's own species don't crowd the precursor's, though in DFT's layers they do. Many windows rest on that, so a note gives rev-vdW-DF2's value with shared crowding where it differs. Each cycle has its own list of steps, whose choice can change a carbon-bearing precursor's growth hundreds of times, and decide whether there is any. A full layer can jam, since a step's products need their whole size in it, which can give a false lack of growth. Growth can be very sensitive to those sizes: making one residue 7% smaller cut one cycle's a hundredfold, and giving fragments that differ only in H their own sizes, in place of one, moved some onsets by over 200 K, in several functionals alike. Growth counts as the film's where it's near its composition, the precursor doesn't go on depositing with its residues, and no one foreign solid stays favoured, with over one atom a nm² of its foreign elements on the face, through all the doses (in unlimited growth, the precursor's) of the last cycle, or of most of the last ones where they swing. One usually is after some dose, so a real film may be impure. Growth doesn't count as self-limited where a longer dose of the precursor, or of a co-reactant with Al or Zn, was found to raise the deposit steeply, to several layers. All four functionals put every checked deposition from a halide, a carbonyl or RuO4 too far uphill, by about half of its enthalpy's mean size, so a lack of growth, or etching, may be false even where they agree. This model missed our pass mark against published processes (70% of each outcome right, and temperatures within 50 K, better than guessing their median and 75% in order). So did an earlier version, whose cases guided its changes. It ran at its own doses, on flat faces, and is fitted to no case, but wasn't built blind to any. Growth counted, self-limited or not, at any temperature that the paper tried, unless one foreign solid stayed favoured. The figures are rev-vdW-DF2's. Its new cases are too few for a pass. Of 6 processes that grew the metal, it grew it in 3, but all of those are just old cases with one more dose. In 6 that grew an oxide or a nitride, it grew no metal, but nothing else either. For 7 precursors, its temperatures of decomposition were a mean 219 K from the published ones (42% of the absolute temperature; +162 K with its sign), or 120 K (23%; +40 K) if their carbon can become graphite, against 85 K for guessing their median. Many of the published ones are only upper bounds, and one is disputed. On the old cases, which are no test of the changes, it grew the metal in 19 of the 24 that did (RPBE in 4, and rev-vdW-DF2 in 2 if every adsorbate crowds every other), and wrongly in 3 of the 11 that didn't. It was off by 78 K (16%; +58 K) in 18 lowest reported temperatures of growth, against 47 K for guessing, and by 267 K (50%; +255 K) in 8 of decomposition, or 126 K (24%; +37 K) with graphite, against 86 K. Temperatures outside 50 to 650 °C count as those ends, and without graphite 9 of the 15 precursors didn't decompose below 650 °C. Most of the processes that grew the metal burn the ligands of Ru, Rh or Ir, and none confirms the model's growth from a chloride, or of a silicide or an aluminide. The model also missed our pass mark on published processes for Co, Cu, Ni, Pt, W and four nitrides, with no silicide or aluminide among them. They were listed beforehand, but the model was then changed after runs on closely related cycles, and a few weren't calculated. In rev-vdW-DF2 it grew the metal in 13 of 15 that did (7 if every adsorbate crowds every other, and 4 in RPBE), though two of those were only a Cu precursor's own decomposition. The count stayed at 13 until more of nitrogen's steps were added, which made it 14, but that came after these results had been seen, so the gain is no test. It grew the metal in just 2 of 12 more that had been set aside as poorer tests. It grew a conducting nitride in 2 of 10 that did, and only from 450 °C. Of 28 that gave an oxide, another nitride or nothing, it wrongly grew the conductor in 11 (4 with that crowding), and nothing in 14. With O₂ or O₃ as the only co-reactant, all 12 processes of Co, Cu, Ni and W really gave oxides, but it gave the metal in 7. It was off by a mean 122 K (23% of the absolute temperature; +89 K with its sign) in 11 lowest reported temperatures of growth, most of all on the nitrides, against 79 K for guessing their median. In 11 temperatures of decomposition, many only bounds and none on Cu or Ni, it was off by 264 K (51%; +264 K), or 135 K (26%; +84 K) with graphite, against 66 K. Those figures count as 650 °C the 2 that didn't grow below that, and the 7 that didn't decompose (1 with graphite)."], "members": [{"member": "NiSi(010)", "note": "With shared crowding, 523 K. Any metal from the precursor by itself grows at this compound face's rates, though it would soon cover the face, so such growth may be false. As the precursor lands, a ligand already lets go of much of its hold on the metal, so its binding includes that, and its first barriers aren't those of the whole molecule. Whether a search finds such a form is partly chance, and can make similar precursors' binding differ by over 2 eV. The precursor's carbon has no sink in the model's main runs, so any that stays shuts the face, and limits the growth by assumption. A lack of deposition by the precursor alone, or a window's upper end, is therefore no sign that it's stable. In the other limit, if its carbon can also become graphite with no barrier, which may be too easy, the precursor alone first goes on depositing at 150 °C in rev-vdW-DF2. Only bare C atoms and chains become graphite, so any other fragments can jam the face, and delay that by over 100 K. Near or below the simulated amounts of Ni*, DFT's layers rebuild the face or react, so their saturation is unsure, and a real face may go on reacting.", "rev-vdW-DF2": 448.0, "r²SCAN+rVV10": 498.0, "optB88-vdW": 473.0, "RPBE": 473.0}, {"member": "NiSi(111)", "note": "With shared crowding, 673 K. Any metal from the precursor by itself grows at this compound face's rates, though it would soon cover the face, so such growth may be false. The precursor's carbon has no sink in the model's main runs, so any that stays shuts the face, and limits the growth by assumption. A lack of deposition by the precursor alone, or a window's upper end, is therefore no sign that it's stable. In the other limit, if its carbon can also become graphite with no barrier, which may be too easy, the precursor alone first goes on depositing at 325 °C in rev-vdW-DF2. Only bare C atoms and chains become graphite, so any other fragments can jam the face, and delay that by over 100 K.", "rev-vdW-DF2": 573.0, "r²SCAN+rVV10": 598.0, "optB88-vdW": 598.0, "RPBE": 648.0}, {"member": "NiSi₂(111)", "note": "With shared crowding, 548 K. Any metal from the precursor by itself grows at this compound face's rates, though it would soon cover the face, so such growth may be false. The precursor's carbon has no sink in the model's main runs, so any that stays shuts the face, and limits the growth by assumption. A lack of deposition by the precursor alone, or a window's upper end, is therefore no sign that it's stable. In the other limit, if its carbon can also become graphite with no barrier, which may be too easy, the precursor alone first goes on depositing at 250 °C in rev-vdW-DF2. Only bare C atoms and chains become graphite, so any other fragments can jam the face, and delay that by over 100 K. Near or below the simulated amounts of Ni*, CH2CHCH2* and CH3*, DFT's layers rebuild the face or react, so their saturation is unsure, and a real face may go on reacting.", "rev-vdW-DF2": 523.0, "r²SCAN+rVV10": 523.0, "optB88-vdW": 523.0, "RPBE": 498.0}, {"member": "δ-Ni₂Si(100)", "note": "With shared crowding, 323 K. Any metal from the precursor by itself grows at this compound face's rates, though it would soon cover the face, so such growth may be false. As the precursor lands, a ligand already lets go of much of its hold on the metal, so its binding includes that, and its first barriers aren't those of the whole molecule. Whether a search finds such a form is partly chance, and can make similar precursors' binding differ by over 2 eV. The precursor's carbon has no sink in the model's main runs, so any that stays shuts the face, and limits the growth by assumption. A lack of deposition by the precursor alone, or a window's upper end, is therefore no sign that it's stable. In the other limit, if its carbon can also become graphite with no barrier, which may be too easy, the precursor alone first goes on depositing at 125 °C in rev-vdW-DF2. Only bare C atoms and chains become graphite, so any other fragments can jam the face, and delay that by over 100 K.", "rev-vdW-DF2": 398.0, "r²SCAN+rVV10": 423.0, "optB88-vdW": 398.0, "RPBE": 373.0}], "agreement": {"margin": 25.0, "all methods but RPBE": {"on_each_member's_sign": {"agree": 4, "disagree": 0}, "on_each_pair's_order": {"agree": 5, "disagree": 0, "too_close_to_tell": 1}}, "all methods": {"on_each_member's_sign": {"agree": 4, "disagree": 0}, "on_each_pair's_order": {"agree": 5, "disagree": 0, "too_close_to_tell": 1}}, "r²SCAN+rVV10 against rev-vdW-DF2": {"on_each_member's_sign": {"agree": 4, "disagree": 0}, "on_each_pair's_order": {"agree": 5, "disagree": 0, "too_close_to_tell": 1}, "mean_difference": 25.0, "mean_absolute_difference_as_percent_of_the_mean_size": 5.1, "mean_absolute_difference_in_changes_between_members_as_percent_of_their_mean_size": 25.0}, "optB88-vdW against rev-vdW-DF2": {"on_each_member's_sign": {"agree": 4, "disagree": 0}, "on_each_pair's_order": {"agree": 6, "disagree": 0}, "mean_difference": 12.5, "mean_absolute_difference_as_percent_of_the_mean_size": 2.6, "mean_absolute_difference_in_changes_between_members_as_percent_of_their_mean_size": 16.7}, "RPBE against rev-vdW-DF2": {"on_each_member's_sign": {"agree": 4, "disagree": 0}, "on_each_pair's_order": {"agree": 5, "disagree": 0, "too_close_to_tell": 1}, "mean_difference": 12.5, "mean_absolute_difference_as_percent_of_the_mean_size": 7.7, "mean_absolute_difference_in_changes_between_members_as_percent_of_their_mean_size": 58.3}}}, {"quantity": "the lowest temperature at which one dose of the precursor by itself leaves a C atom a nm² in broken ligands, in K", "methods_and_checks": ["Our own mean-field simulations of thermal ALD on one face of the film, every 25 °C from 50 to 650 °C, with rate constants from plane-wave DFT: rev-vdW-DF2's structures and vibrations, and each functional's single points. Doses are 10 Pa of the precursor for 2 s and 100 Pa of each co-reactant for 10 s. optB88-vdW is close kin to rev-vdW-DF2, and RPBE has no dispersion, which can give a molecule a false barrier to landing. The model has only the film's own surface and buries free carbon only where a quantity says so, so it can miss the decomposition that ends a real window. It assumes that by-products never return, so that an uphill cycle can run, that a dose of Si or B limits itself, and that just one layer of a compound film can react in a cycle, and mixes freely. It also assumes that H and a co-reactant's own species don't crowd the precursor's, though in DFT's layers they do. Many windows rest on that, so a note gives rev-vdW-DF2's value with shared crowding where it differs. Each cycle has its own list of steps, whose choice can change a carbon-bearing precursor's growth hundreds of times, and decide whether there is any. A full layer can jam, since a step's products need their whole size in it, which can give a false lack of growth. Growth can be very sensitive to those sizes: making one residue 7% smaller cut one cycle's a hundredfold, and giving fragments that differ only in H their own sizes, in place of one, moved some onsets by over 200 K, in several functionals alike. Growth counts as the film's where it's near its composition, the precursor doesn't go on depositing with its residues, and no one foreign solid stays favoured, with over one atom a nm² of its foreign elements on the face, through all the doses (in unlimited growth, the precursor's) of the last cycle, or of most of the last ones where they swing. One usually is after some dose, so a real film may be impure. Growth doesn't count as self-limited where a longer dose of the precursor, or of a co-reactant with Al or Zn, was found to raise the deposit steeply, to several layers. All four functionals put every checked deposition from a halide, a carbonyl or RuO4 too far uphill, by about half of its enthalpy's mean size, so a lack of growth, or etching, may be false even where they agree. This model missed our pass mark against published processes (70% of each outcome right, and temperatures within 50 K, better than guessing their median and 75% in order). So did an earlier version, whose cases guided its changes. It ran at its own doses, on flat faces, and is fitted to no case, but wasn't built blind to any. Growth counted, self-limited or not, at any temperature that the paper tried, unless one foreign solid stayed favoured. The figures are rev-vdW-DF2's. Its new cases are too few for a pass. Of 6 processes that grew the metal, it grew it in 3, but all of those are just old cases with one more dose. In 6 that grew an oxide or a nitride, it grew no metal, but nothing else either. For 7 precursors, its temperatures of decomposition were a mean 219 K from the published ones (42% of the absolute temperature; +162 K with its sign), or 120 K (23%; +40 K) if their carbon can become graphite, against 85 K for guessing their median. Many of the published ones are only upper bounds, and one is disputed. On the old cases, which are no test of the changes, it grew the metal in 19 of the 24 that did (RPBE in 4, and rev-vdW-DF2 in 2 if every adsorbate crowds every other), and wrongly in 3 of the 11 that didn't. It was off by 78 K (16%; +58 K) in 18 lowest reported temperatures of growth, against 47 K for guessing, and by 267 K (50%; +255 K) in 8 of decomposition, or 126 K (24%; +37 K) with graphite, against 86 K. Temperatures outside 50 to 650 °C count as those ends, and without graphite 9 of the 15 precursors didn't decompose below 650 °C. Most of the processes that grew the metal burn the ligands of Ru, Rh or Ir, and none confirms the model's growth from a chloride, or of a silicide or an aluminide. The model also missed our pass mark on published processes for Co, Cu, Ni, Pt, W and four nitrides, with no silicide or aluminide among them. They were listed beforehand, but the model was then changed after runs on closely related cycles, and a few weren't calculated. In rev-vdW-DF2 it grew the metal in 13 of 15 that did (7 if every adsorbate crowds every other, and 4 in RPBE), though two of those were only a Cu precursor's own decomposition. The count stayed at 13 until more of nitrogen's steps were added, which made it 14, but that came after these results had been seen, so the gain is no test. It grew the metal in just 2 of 12 more that had been set aside as poorer tests. It grew a conducting nitride in 2 of 10 that did, and only from 450 °C. Of 28 that gave an oxide, another nitride or nothing, it wrongly grew the conductor in 11 (4 with that crowding), and nothing in 14. With O₂ or O₃ as the only co-reactant, all 12 processes of Co, Cu, Ni and W really gave oxides, but it gave the metal in 7. It was off by a mean 122 K (23% of the absolute temperature; +89 K with its sign) in 11 lowest reported temperatures of growth, most of all on the nitrides, against 79 K for guessing their median. In 11 temperatures of decomposition, many only bounds and none on Cu or Ni, it was off by 264 K (51%; +264 K), or 135 K (26%; +84 K) with graphite, against 66 K. Those figures count as 650 °C the 2 that didn't grow below that, and the 7 that didn't decompose (1 with graphite)."], "members": [{"member": "NiSi(010)", "note": "Perhaps lower in rev-vdW-DF2, r²SCAN+rVV10, optB88-vdW and RPBE. With shared crowding, 373 K. Any metal from the precursor by itself grows at this compound face's rates, though it would soon cover the face, so such growth may be false. As the precursor lands, a ligand already lets go of much of its hold on the metal, so its binding includes that, and its first barriers aren't those of the whole molecule. Whether a search finds such a form is partly chance, and can make similar precursors' binding differ by over 2 eV. The precursor's carbon has no sink in the model's main runs, so any that stays shuts the face, and limits the growth by assumption. A lack of deposition by the precursor alone, or a window's upper end, is therefore no sign that it's stable. In the other limit, if its carbon can also become graphite with no barrier, which may be too easy, the precursor alone first goes on depositing at 150 °C in rev-vdW-DF2. Only bare C atoms and chains become graphite, so any other fragments can jam the face, and delay that by over 100 K. Near or below the simulated amounts of Ni*, DFT's layers rebuild the face or react, so their saturation is unsure, and a real face may go on reacting.", "rev-vdW-DF2": 323.0, "r²SCAN+rVV10": 323.0, "optB88-vdW": 323.0, "RPBE": 323.0}, {"member": "NiSi(111)", "note": "Perhaps lower in rev-vdW-DF2, r²SCAN+rVV10, optB88-vdW and RPBE. With shared crowding, 548 K. Any metal from the precursor by itself grows at this compound face's rates, though it would soon cover the face, so such growth may be false. The precursor's carbon has no sink in the model's main runs, so any that stays shuts the face, and limits the growth by assumption. A lack of deposition by the precursor alone, or a window's upper end, is therefore no sign that it's stable. In the other limit, if its carbon can also become graphite with no barrier, which may be too easy, the precursor alone first goes on depositing at 325 °C in rev-vdW-DF2. Only bare C atoms and chains become graphite, so any other fragments can jam the face, and delay that by over 100 K.", "rev-vdW-DF2": 323.0, "r²SCAN+rVV10": 323.0, "optB88-vdW": 323.0, "RPBE": 323.0}, {"member": "NiSi₂(111)", "note": "Perhaps lower in rev-vdW-DF2, r²SCAN+rVV10, optB88-vdW and RPBE. With shared crowding, 473 K. Any metal from the precursor by itself grows at this compound face's rates, though it would soon cover the face, so such growth may be false. The precursor's carbon has no sink in the model's main runs, so any that stays shuts the face, and limits the growth by assumption. A lack of deposition by the precursor alone, or a window's upper end, is therefore no sign that it's stable. In the other limit, if its carbon can also become graphite with no barrier, which may be too easy, the precursor alone first goes on depositing at 250 °C in rev-vdW-DF2. Only bare C atoms and chains become graphite, so any other fragments can jam the face, and delay that by over 100 K. Near or below the simulated amounts of Ni*, CH2CHCH2* and CH3*, DFT's layers rebuild the face or react, so their saturation is unsure, and a real face may go on reacting.", "rev-vdW-DF2": 323.0, "r²SCAN+rVV10": 323.0, "optB88-vdW": 323.0, "RPBE": 323.0}, {"member": "δ-Ni₂Si(100)", "note": "Perhaps lower in rev-vdW-DF2, r²SCAN+rVV10, optB88-vdW and RPBE. Any metal from the precursor by itself grows at this compound face's rates, though it would soon cover the face, so such growth may be false. As the precursor lands, a ligand already lets go of much of its hold on the metal, so its binding includes that, and its first barriers aren't those of the whole molecule. Whether a search finds such a form is partly chance, and can make similar precursors' binding differ by over 2 eV. The precursor's carbon has no sink in the model's main runs, so any that stays shuts the face, and limits the growth by assumption. A lack of deposition by the precursor alone, or a window's upper end, is therefore no sign that it's stable. In the other limit, if its carbon can also become graphite with no barrier, which may be too easy, the precursor alone first goes on depositing at 125 °C in rev-vdW-DF2. Only bare C atoms and chains become graphite, so any other fragments can jam the face, and delay that by over 100 K.", "rev-vdW-DF2": 323.0, "r²SCAN+rVV10": 323.0, "optB88-vdW": 323.0, "RPBE": 323.0}], "agreement": {"margin": 25.0, "all methods but RPBE": {"on_each_member's_sign": {"agree": 4, "disagree": 0}, "on_each_pair's_order": {"agree": 0, "disagree": 0, "too_close_to_tell": 6}}, "all methods": {"on_each_member's_sign": {"agree": 4, "disagree": 0}, "on_each_pair's_order": {"agree": 0, "disagree": 0, "too_close_to_tell": 6}}, "r²SCAN+rVV10 against rev-vdW-DF2": {"on_each_member's_sign": {"agree": 4, "disagree": 0}, "on_each_pair's_order": {"agree": 0, "disagree": 0, "too_close_to_tell": 6}, "mean_difference": 0.0, "mean_absolute_difference_as_percent_of_the_mean_size": 0.0, "mean_absolute_difference_in_changes_between_members_as_percent_of_their_mean_size": null}, "optB88-vdW against rev-vdW-DF2": {"on_each_member's_sign": {"agree": 4, "disagree": 0}, "on_each_pair's_order": {"agree": 0, "disagree": 0, "too_close_to_tell": 6}, "mean_difference": 0.0, "mean_absolute_difference_as_percent_of_the_mean_size": 0.0, "mean_absolute_difference_in_changes_between_members_as_percent_of_their_mean_size": null}, "RPBE against rev-vdW-DF2": {"on_each_member's_sign": {"agree": 4, "disagree": 0}, "on_each_pair's_order": {"agree": 0, "disagree": 0, "too_close_to_tell": 6}, "mean_difference": 0.0, "mean_absolute_difference_as_percent_of_the_mean_size": 0.0, "mean_absolute_difference_in_changes_between_members_as_percent_of_their_mean_size": null}}}, {"quantity": "the lowest temperature at which the precursor by itself goes on depositing if its carbon can also become graphite with no barrier, in K", "methods_and_checks": ["Our own mean-field simulations of thermal ALD on one face of the film, every 25 °C from 50 to 650 °C, with rate constants from plane-wave DFT: rev-vdW-DF2's structures and vibrations, and each functional's single points. Doses are 10 Pa of the precursor for 2 s and 100 Pa of each co-reactant for 10 s. optB88-vdW is close kin to rev-vdW-DF2, and RPBE has no dispersion, which can give a molecule a false barrier to landing. The model has only the film's own surface and buries free carbon only where a quantity says so, so it can miss the decomposition that ends a real window. It assumes that by-products never return, so that an uphill cycle can run, that a dose of Si or B limits itself, and that just one layer of a compound film can react in a cycle, and mixes freely. It also assumes that H and a co-reactant's own species don't crowd the precursor's, though in DFT's layers they do. Many windows rest on that, so a note gives rev-vdW-DF2's value with shared crowding where it differs. Each cycle has its own list of steps, whose choice can change a carbon-bearing precursor's growth hundreds of times, and decide whether there is any. A full layer can jam, since a step's products need their whole size in it, which can give a false lack of growth. Growth can be very sensitive to those sizes: making one residue 7% smaller cut one cycle's a hundredfold, and giving fragments that differ only in H their own sizes, in place of one, moved some onsets by over 200 K, in several functionals alike. Growth counts as the film's where it's near its composition, the precursor doesn't go on depositing with its residues, and no one foreign solid stays favoured, with over one atom a nm² of its foreign elements on the face, through all the doses (in unlimited growth, the precursor's) of the last cycle, or of most of the last ones where they swing. One usually is after some dose, so a real film may be impure. Growth doesn't count as self-limited where a longer dose of the precursor, or of a co-reactant with Al or Zn, was found to raise the deposit steeply, to several layers. All four functionals put every checked deposition from a halide, a carbonyl or RuO4 too far uphill, by about half of its enthalpy's mean size, so a lack of growth, or etching, may be false even where they agree. This model missed our pass mark against published processes (70% of each outcome right, and temperatures within 50 K, better than guessing their median and 75% in order). So did an earlier version, whose cases guided its changes. It ran at its own doses, on flat faces, and is fitted to no case, but wasn't built blind to any. Growth counted, self-limited or not, at any temperature that the paper tried, unless one foreign solid stayed favoured. The figures are rev-vdW-DF2's. Its new cases are too few for a pass. Of 6 processes that grew the metal, it grew it in 3, but all of those are just old cases with one more dose. In 6 that grew an oxide or a nitride, it grew no metal, but nothing else either. For 7 precursors, its temperatures of decomposition were a mean 219 K from the published ones (42% of the absolute temperature; +162 K with its sign), or 120 K (23%; +40 K) if their carbon can become graphite, against 85 K for guessing their median. Many of the published ones are only upper bounds, and one is disputed. On the old cases, which are no test of the changes, it grew the metal in 19 of the 24 that did (RPBE in 4, and rev-vdW-DF2 in 2 if every adsorbate crowds every other), and wrongly in 3 of the 11 that didn't. It was off by 78 K (16%; +58 K) in 18 lowest reported temperatures of growth, against 47 K for guessing, and by 267 K (50%; +255 K) in 8 of decomposition, or 126 K (24%; +37 K) with graphite, against 86 K. Temperatures outside 50 to 650 °C count as those ends, and without graphite 9 of the 15 precursors didn't decompose below 650 °C. Most of the processes that grew the metal burn the ligands of Ru, Rh or Ir, and none confirms the model's growth from a chloride, or of a silicide or an aluminide. The model also missed our pass mark on published processes for Co, Cu, Ni, Pt, W and four nitrides, with no silicide or aluminide among them. They were listed beforehand, but the model was then changed after runs on closely related cycles, and a few weren't calculated. In rev-vdW-DF2 it grew the metal in 13 of 15 that did (7 if every adsorbate crowds every other, and 4 in RPBE), though two of those were only a Cu precursor's own decomposition. The count stayed at 13 until more of nitrogen's steps were added, which made it 14, but that came after these results had been seen, so the gain is no test. It grew the metal in just 2 of 12 more that had been set aside as poorer tests. It grew a conducting nitride in 2 of 10 that did, and only from 450 °C. Of 28 that gave an oxide, another nitride or nothing, it wrongly grew the conductor in 11 (4 with that crowding), and nothing in 14. With O₂ or O₃ as the only co-reactant, all 12 processes of Co, Cu, Ni and W really gave oxides, but it gave the metal in 7. It was off by a mean 122 K (23% of the absolute temperature; +89 K with its sign) in 11 lowest reported temperatures of growth, most of all on the nitrides, against 79 K for guessing their median. In 11 temperatures of decomposition, many only bounds and none on Cu or Ni, it was off by 264 K (51%; +264 K), or 135 K (26%; +84 K) with graphite, against 66 K. Those figures count as 650 °C the 2 that didn't grow below that, and the 7 that didn't decompose (1 with graphite)."], "members": [{"member": "NiSi(010)", "note": "With shared crowding, 523 K. Any metal from the precursor by itself grows at this compound face's rates, though it would soon cover the face, so such growth may be false. As the precursor lands, a ligand already lets go of much of its hold on the metal, so its binding includes that, and its first barriers aren't those of the whole molecule. Whether a search finds such a form is partly chance, and can make similar precursors' binding differ by over 2 eV. The precursor's carbon has no sink in the model's main runs, so any that stays shuts the face, and limits the growth by assumption. A lack of deposition by the precursor alone, or a window's upper end, is therefore no sign that it's stable. In the other limit, if its carbon can also become graphite with no barrier, which may be too easy, the precursor alone first goes on depositing at 150 °C in rev-vdW-DF2. Only bare C atoms and chains become graphite, so any other fragments can jam the face, and delay that by over 100 K. Near or below the simulated amounts of Ni*, DFT's layers rebuild the face or react, so their saturation is unsure, and a real face may go on reacting.", "rev-vdW-DF2": 423.0, "r²SCAN+rVV10": 448.0, "optB88-vdW": 423.0, "RPBE": 498.0}, {"member": "NiSi(111)", "note": "With shared crowding, 673 K. Any metal from the precursor by itself grows at this compound face's rates, though it would soon cover the face, so such growth may be false. The precursor's carbon has no sink in the model's main runs, so any that stays shuts the face, and limits the growth by assumption. A lack of deposition by the precursor alone, or a window's upper end, is therefore no sign that it's stable. In the other limit, if its carbon can also become graphite with no barrier, which may be too easy, the precursor alone first goes on depositing at 325 °C in rev-vdW-DF2. Only bare C atoms and chains become graphite, so any other fragments can jam the face, and delay that by over 100 K.", "rev-vdW-DF2": 598.0, "r²SCAN+rVV10": 598.0, "optB88-vdW": 598.0, "RPBE": 623.0}, {"member": "NiSi₂(111)", "note": "With shared crowding, 548 K. Any metal from the precursor by itself grows at this compound face's rates, though it would soon cover the face, so such growth may be false. The precursor's carbon has no sink in the model's main runs, so any that stays shuts the face, and limits the growth by assumption. A lack of deposition by the precursor alone, or a window's upper end, is therefore no sign that it's stable. In the other limit, if its carbon can also become graphite with no barrier, which may be too easy, the precursor alone first goes on depositing at 250 °C in rev-vdW-DF2. Only bare C atoms and chains become graphite, so any other fragments can jam the face, and delay that by over 100 K. Near or below the simulated amounts of Ni*, CH2CHCH2* and CH3*, DFT's layers rebuild the face or react, so their saturation is unsure, and a real face may go on reacting.", "rev-vdW-DF2": 523.0, "r²SCAN+rVV10": 523.0, "optB88-vdW": 523.0, "RPBE": 498.0}, {"member": "δ-Ni₂Si(100)", "note": "With shared crowding, 323 K. Any metal from the precursor by itself grows at this compound face's rates, though it would soon cover the face, so such growth may be false. As the precursor lands, a ligand already lets go of much of its hold on the metal, so its binding includes that, and its first barriers aren't those of the whole molecule. Whether a search finds such a form is partly chance, and can make similar precursors' binding differ by over 2 eV. The precursor's carbon has no sink in the model's main runs, so any that stays shuts the face, and limits the growth by assumption. A lack of deposition by the precursor alone, or a window's upper end, is therefore no sign that it's stable. In the other limit, if its carbon can also become graphite with no barrier, which may be too easy, the precursor alone first goes on depositing at 125 °C in rev-vdW-DF2. Only bare C atoms and chains become graphite, so any other fragments can jam the face, and delay that by over 100 K.", "rev-vdW-DF2": 398.0, "r²SCAN+rVV10": 423.0, "optB88-vdW": 398.0, "RPBE": 373.0}], "agreement": {"margin": 25.0, "all methods but RPBE": {"on_each_member's_sign": {"agree": 4, "disagree": 0}, "on_each_pair's_order": {"agree": 5, "disagree": 0, "too_close_to_tell": 1}}, "all methods": {"on_each_member's_sign": {"agree": 4, "disagree": 0}, "on_each_pair's_order": {"agree": 4, "disagree": 0, "too_close_to_tell": 2}}, "r²SCAN+rVV10 against rev-vdW-DF2": {"on_each_member's_sign": {"agree": 4, "disagree": 0}, "on_each_pair's_order": {"agree": 5, "disagree": 0, "too_close_to_tell": 1}, "mean_difference": 12.5, "mean_absolute_difference_as_percent_of_the_mean_size": 2.6, "mean_absolute_difference_in_changes_between_members_as_percent_of_their_mean_size": 14.3}, "optB88-vdW against rev-vdW-DF2": {"on_each_member's_sign": {"agree": 4, "disagree": 0}, "on_each_pair's_order": {"agree": 5, "disagree": 0, "too_close_to_tell": 1}, "mean_difference": 0.0, "mean_absolute_difference_as_percent_of_the_mean_size": 0.0, "mean_absolute_difference_in_changes_between_members_as_percent_of_their_mean_size": 0.0}, "RPBE against rev-vdW-DF2": {"on_each_member's_sign": {"agree": 4, "disagree": 0}, "on_each_pair's_order": {"agree": 4, "disagree": 0, "too_close_to_tell": 2}, "mean_difference": 12.5, "mean_absolute_difference_as_percent_of_the_mean_size": 7.7, "mean_absolute_difference_in_changes_between_members_as_percent_of_their_mean_size": 50.0}}}, {"quantity": "the width of the film's window of self-limited growth up to 400 °C, in K (25 for each temperature in it)", "methods_and_checks": ["Our own mean-field simulations of thermal ALD on one face of the film, every 25 °C from 50 to 650 °C, with rate constants from plane-wave DFT: rev-vdW-DF2's structures and vibrations, and each functional's single points. Doses are 10 Pa of the precursor for 2 s and 100 Pa of each co-reactant for 10 s. optB88-vdW is close kin to rev-vdW-DF2, and RPBE has no dispersion, which can give a molecule a false barrier to landing. The model has only the film's own surface and buries free carbon only where a quantity says so, so it can miss the decomposition that ends a real window. It assumes that by-products never return, so that an uphill cycle can run, that a dose of Si or B limits itself, and that just one layer of a compound film can react in a cycle, and mixes freely. It also assumes that H and a co-reactant's own species don't crowd the precursor's, though in DFT's layers they do. Many windows rest on that, so a note gives rev-vdW-DF2's value with shared crowding where it differs. Each cycle has its own list of steps, whose choice can change a carbon-bearing precursor's growth hundreds of times, and decide whether there is any. A full layer can jam, since a step's products need their whole size in it, which can give a false lack of growth. Growth can be very sensitive to those sizes: making one residue 7% smaller cut one cycle's a hundredfold, and giving fragments that differ only in H their own sizes, in place of one, moved some onsets by over 200 K, in several functionals alike. Growth counts as the film's where it's near its composition, the precursor doesn't go on depositing with its residues, and no one foreign solid stays favoured, with over one atom a nm² of its foreign elements on the face, through all the doses (in unlimited growth, the precursor's) of the last cycle, or of most of the last ones where they swing. One usually is after some dose, so a real film may be impure. Growth doesn't count as self-limited where a longer dose of the precursor, or of a co-reactant with Al or Zn, was found to raise the deposit steeply, to several layers. All four functionals put every checked deposition from a halide, a carbonyl or RuO4 too far uphill, by about half of its enthalpy's mean size, so a lack of growth, or etching, may be false even where they agree. This model missed our pass mark against published processes (70% of each outcome right, and temperatures within 50 K, better than guessing their median and 75% in order). So did an earlier version, whose cases guided its changes. It ran at its own doses, on flat faces, and is fitted to no case, but wasn't built blind to any. Growth counted, self-limited or not, at any temperature that the paper tried, unless one foreign solid stayed favoured. The figures are rev-vdW-DF2's. Its new cases are too few for a pass. Of 6 processes that grew the metal, it grew it in 3, but all of those are just old cases with one more dose. In 6 that grew an oxide or a nitride, it grew no metal, but nothing else either. For 7 precursors, its temperatures of decomposition were a mean 219 K from the published ones (42% of the absolute temperature; +162 K with its sign), or 120 K (23%; +40 K) if their carbon can become graphite, against 85 K for guessing their median. Many of the published ones are only upper bounds, and one is disputed. On the old cases, which are no test of the changes, it grew the metal in 19 of the 24 that did (RPBE in 4, and rev-vdW-DF2 in 2 if every adsorbate crowds every other), and wrongly in 3 of the 11 that didn't. It was off by 78 K (16%; +58 K) in 18 lowest reported temperatures of growth, against 47 K for guessing, and by 267 K (50%; +255 K) in 8 of decomposition, or 126 K (24%; +37 K) with graphite, against 86 K. Temperatures outside 50 to 650 °C count as those ends, and without graphite 9 of the 15 precursors didn't decompose below 650 °C. Most of the processes that grew the metal burn the ligands of Ru, Rh or Ir, and none confirms the model's growth from a chloride, or of a silicide or an aluminide. The model also missed our pass mark on published processes for Co, Cu, Ni, Pt, W and four nitrides, with no silicide or aluminide among them. They were listed beforehand, but the model was then changed after runs on closely related cycles, and a few weren't calculated. In rev-vdW-DF2 it grew the metal in 13 of 15 that did (7 if every adsorbate crowds every other, and 4 in RPBE), though two of those were only a Cu precursor's own decomposition. The count stayed at 13 until more of nitrogen's steps were added, which made it 14, but that came after these results had been seen, so the gain is no test. It grew the metal in just 2 of 12 more that had been set aside as poorer tests. It grew a conducting nitride in 2 of 10 that did, and only from 450 °C. Of 28 that gave an oxide, another nitride or nothing, it wrongly grew the conductor in 11 (4 with that crowding), and nothing in 14. With O₂ or O₃ as the only co-reactant, all 12 processes of Co, Cu, Ni and W really gave oxides, but it gave the metal in 7. It was off by a mean 122 K (23% of the absolute temperature; +89 K with its sign) in 11 lowest reported temperatures of growth, most of all on the nitrides, against 79 K for guessing their median. In 11 temperatures of decomposition, many only bounds and none on Cu or Ni, it was off by 264 K (51%; +264 K), or 135 K (26%; +84 K) with graphite, against 66 K. Those figures count as 650 °C the 2 that didn't grow below that, and the 7 that didn't decompose (1 with graphite)."], "members": [{"member": "NiSi(010)", "note": "Any metal from the precursor by itself grows at this compound face's rates, though it would soon cover the face, so such growth may be false. As the precursor lands, a ligand already lets go of much of its hold on the metal, so its binding includes that, and its first barriers aren't those of the whole molecule. Whether a search finds such a form is partly chance, and can make similar precursors' binding differ by over 2 eV. The precursor's carbon has no sink in the model's main runs, so any that stays shuts the face, and limits the growth by assumption. A lack of deposition by the precursor alone, or a window's upper end, is therefore no sign that it's stable. In the other limit, if its carbon can also become graphite with no barrier, which may be too easy, the precursor alone first goes on depositing at 150 °C in rev-vdW-DF2. Only bare C atoms and chains become graphite, so any other fragments can jam the face, and delay that by over 100 K. At 225 °C in optB88-vdW the cycles don't settle, but swing, and their mean is given. Such swings need the model's uniform layer, and may not be real. Near or below the simulated amounts of Ni*, DFT's layers rebuild the face or react, so their saturation is unsure, and a real face may go on reacting.", "rev-vdW-DF2": 0.0, "r²SCAN+rVV10": 0.0, "optB88-vdW": 0.0, "RPBE": 0.0}, {"member": "NiSi(111)", "note": "Any metal from the precursor by itself grows at this compound face's rates, though it would soon cover the face, so such growth may be false. The precursor's carbon has no sink in the model's main runs, so any that stays shuts the face, and limits the growth by assumption. A lack of deposition by the precursor alone, or a window's upper end, is therefore no sign that it's stable. In the other limit, if its carbon can also become graphite with no barrier, which may be too easy, the precursor alone first goes on depositing at 325 °C in rev-vdW-DF2. Only bare C atoms and chains become graphite, so any other fragments can jam the face, and delay that by over 100 K. Growth counts as self-limited at 325 to 375 °C in optB88-vdW, though it's unlimited at a lower temperature. Only thresholds tell the two apart, so it may still rise in step with the dose. In rev-vdW-DF2 at 350 to 400 °C a dose converts or removes nearly all of the main solid in the one layer within reach, so with a deeper reach it might go on.", "rev-vdW-DF2": 0.0, "r²SCAN+rVV10": 0.0, "optB88-vdW": 0.0, "RPBE": 0.0}, {"member": "NiSi₂(111)", "note": "Any metal from the precursor by itself grows at this compound face's rates, though it would soon cover the face, so such growth may be false. The precursor's carbon has no sink in the model's main runs, so any that stays shuts the face, and limits the growth by assumption. A lack of deposition by the precursor alone, or a window's upper end, is therefore no sign that it's stable. In the other limit, if its carbon can also become graphite with no barrier, which may be too easy, the precursor alone first goes on depositing at 250 °C in rev-vdW-DF2. Only bare C atoms and chains become graphite, so any other fragments can jam the face, and delay that by over 100 K. At 225 °C in RPBE, where no growth is given, Ni starts to deposit within 200 more cycles, though perhaps not as the pure film. A functional was run so long at one temperature at most, so growth may start late at others too. Near or below the simulated amounts of Ni*, CH2CHCH2* and CH3*, DFT's layers rebuild the face or react, so their saturation is unsure, and a real face may go on reacting.", "rev-vdW-DF2": 0.0, "r²SCAN+rVV10": 0.0, "optB88-vdW": 0.0, "RPBE": 0.0}, {"member": "δ-Ni₂Si(100)", "note": "Any metal from the precursor by itself grows at this compound face's rates, though it would soon cover the face, so such growth may be false. As the precursor lands, a ligand already lets go of much of its hold on the metal, so its binding includes that, and its first barriers aren't those of the whole molecule. Whether a search finds such a form is partly chance, and can make similar precursors' binding differ by over 2 eV. The precursor's carbon has no sink in the model's main runs, so any that stays shuts the face, and limits the growth by assumption. A lack of deposition by the precursor alone, or a window's upper end, is therefore no sign that it's stable. In the other limit, if its carbon can also become graphite with no barrier, which may be too easy, the precursor alone first goes on depositing at 125 °C in rev-vdW-DF2. Only bare C atoms and chains become graphite, so any other fragments can jam the face, and delay that by over 100 K. Growth counts as self-limited at 150 °C in optB88-vdW, though it's unlimited at a lower temperature. Only thresholds tell the two apart, so it may still rise in step with the dose. In rev-vdW-DF2 at 175 to 300 °C a dose converts or removes nearly all of the main solid in the one layer within reach, so with a deeper reach it might go on. Near or below the simulated amounts of Si*, DFT's layers rebuild the face or react, so their saturation is unsure, and a real face may go on reacting.", "rev-vdW-DF2": 0.0, "r²SCAN+rVV10": 0.0, "optB88-vdW": 0.0, "RPBE": 0.0}], "agreement": {"margin": 25.0, "all methods but RPBE": {"on_each_member's_sign": {"agree": 0, "disagree": 0, "too_close_to_tell": 4}, "on_each_pair's_order": {"agree": 0, "disagree": 0, "too_close_to_tell": 6}}, "all methods": {"on_each_member's_sign": {"agree": 0, "disagree": 0, "too_close_to_tell": 4}, "on_each_pair's_order": {"agree": 0, "disagree": 0, "too_close_to_tell": 6}}, "r²SCAN+rVV10 against rev-vdW-DF2": {"on_each_member's_sign": {"agree": 0, "disagree": 0, "too_close_to_tell": 4}, "on_each_pair's_order": {"agree": 0, "disagree": 0, "too_close_to_tell": 6}, "mean_difference": 0.0, "mean_absolute_difference_as_percent_of_the_mean_size": null, "mean_absolute_difference_in_changes_between_members_as_percent_of_their_mean_size": null}, "optB88-vdW against rev-vdW-DF2": {"on_each_member's_sign": {"agree": 0, "disagree": 0, "too_close_to_tell": 4}, "on_each_pair's_order": {"agree": 0, "disagree": 0, "too_close_to_tell": 6}, "mean_difference": 0.0, "mean_absolute_difference_as_percent_of_the_mean_size": null, "mean_absolute_difference_in_changes_between_members_as_percent_of_their_mean_size": null}, "RPBE against rev-vdW-DF2": {"on_each_member's_sign": {"agree": 0, "disagree": 0, "too_close_to_tell": 4}, "on_each_pair's_order": {"agree": 0, "disagree": 0, "too_close_to_tell": 6}, "mean_difference": 0.0, "mean_absolute_difference_as_percent_of_the_mean_size": null, "mean_absolute_difference_in_changes_between_members_as_percent_of_their_mean_size": null}}}]}